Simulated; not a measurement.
{"series": "Selective deposition: each precursor on a layer of imidazole on bare W(110)", "what_changes": "the precursor", "about": "These values are gathered from the members' own records, and the series may have further members that aren't given here. A pair of members is compared in the methods that have both. The methods disagree on it if two put it in opposite orders, each by more than any stated margin, and it's otherwise too close to tell if one is within that margin. Signs are counted likewise. A percentage is null where the mean size is within the margin. Agreement between methods doesn't show that they're right.", "quantities": [{"quantity": "the whole precursor's adsorption energy on the full layer, in eV", "methods_and_checks": ["Plane-wave PAW DFT on slabs in the DFT code. Learned potentials proposed the structures, r²SCAN+rVV10 converged them, and any other method is a single point on those. Energies have no zero-point terms. Each member has the fastest of its searched reactions, by transition-state theory at 250 °C and 10 Pa, so the sort can change along the series. A product can fall back until its by-product leaves, or until a further step uses it up, which is assumed to take a second. An H atom that splits off an arriving molecule on a metal is assumed not to return. The layer is one packing in a small periodic cell, on an ideal slab, and a missing molecule repeats in every cell. A real layer has a range of gaps, and boundaries and dirt, and can spread aside to make room. A co-reactant can also change it, as by hydrolysing a silane's remaining ligands. So these numbers don't say whether a real film grows. No barrier in a layer has been checked against a measurement. Forty cases on layers were searched again, from another seed and with twice the effort. In r²SCAN+rVV10, 76 bound states moved by 0.06 eV on average (5% of the binding), and three were lower by 0.2 to 0.9 eV. 126 reactions' tops moved by 0.15 eV (13% of their mean distance from the gas's level): 12 were lower by 0.2 to 1.3 eV, and 14 higher by 0.2 to 1.0. So the fastest rate at 250 °C moved over a hundredfold on 17 of 75 faces. Both searches share their potentials and their rules for sites, and can miss the same path. These are calculated steps on ideal slabs, and no forecast of whether or where a film grows, even where the methods agree. A rule that we built on such steps called 22 of 50 published cases of selective deposition rightly (44%), where always saying “no selectivity” gets 25."], "members": [{"member": "Hf(NMe₂)₄ [tetrakis(dimethylamido)hafnium]", "r²SCAN+rVV10": -0.75, "rev-vdW-DF2": -0.59, "optB88-vdW": -0.86}, {"member": "HfCl₄ [hafnium tetrachloride]", "r²SCAN+rVV10": -1.15, "rev-vdW-DF2": -0.91, "optB88-vdW": -1.13}, {"member": "MoCl₅ [molybdenum pentachloride]", "note": "It's held by a transfer of charge, with no bond, and so this depends on its coverage.", "r²SCAN+rVV10": -3.52, "rev-vdW-DF2": -2.99, "optB88-vdW": -3.28}], "agreement": {"margin": 0.1, "all methods": {"on_each_member's_sign": {"agree": 3, "disagree": 0}, "on_each_pair's_order": {"agree": 3, "disagree": 0}}, "rev-vdW-DF2 against r²SCAN+rVV10": {"on_each_member's_sign": {"agree": 3, "disagree": 0}, "on_each_pair's_order": {"agree": 3, "disagree": 0}, "mean_difference": 0.31, "mean_absolute_difference_as_percent_of_the_mean_size": 17.2, "mean_absolute_difference_in_changes_between_members_as_percent_of_their_mean_size": 13.4}, "optB88-vdW against r²SCAN+rVV10": {"on_each_member's_sign": {"agree": 3, "disagree": 0}, "on_each_pair's_order": {"agree": 3, "disagree": 0}, "mean_difference": 0.05, "mean_absolute_difference_as_percent_of_the_mean_size": 6.8, "mean_absolute_difference_in_changes_between_members_as_percent_of_their_mean_size": 12.6}}}, {"quantity": "the energy of the fastest reaction's top on the full layer, from the reactants, in eV", "methods_and_checks": ["Plane-wave PAW DFT on slabs in the DFT code. Learned potentials proposed the structures, r²SCAN+rVV10 converged them, and any other method is a single point on those. Energies have no zero-point terms. Each member has the fastest of its searched reactions, by transition-state theory at 250 °C and 10 Pa, so the sort can change along the series. A product can fall back until its by-product leaves, or until a further step uses it up, which is assumed to take a second. An H atom that splits off an arriving molecule on a metal is assumed not to return. The layer is one packing in a small periodic cell, on an ideal slab, and a missing molecule repeats in every cell. A real layer has a range of gaps, and boundaries and dirt, and can spread aside to make room. A co-reactant can also change it, as by hydrolysing a silane's remaining ligands. So these numbers don't say whether a real film grows. No barrier in a layer has been checked against a measurement. Forty cases on layers were searched again, from another seed and with twice the effort. In r²SCAN+rVV10, 76 bound states moved by 0.06 eV on average (5% of the binding), and three were lower by 0.2 to 0.9 eV. 126 reactions' tops moved by 0.15 eV (13% of their mean distance from the gas's level): 12 were lower by 0.2 to 1.3 eV, and 14 higher by 0.2 to 1.0. So the fastest rate at 250 °C moved over a hundredfold on 17 of 75 faces. Both searches share their potentials and their rules for sites, and can miss the same path. These are calculated steps on ideal slabs, and no forecast of whether or where a film grows, even where the methods agree. A rule that we built on such steps called 22 of 50 published cases of selective deposition rightly (44%), where always saying “no selectivity” gets 25."], "members": [{"member": "Hf(NMe₂)₄ [tetrakis(dimethylamido)hafnium]", "note": "[C₃H₂N₂]H* + Hf(NMe₂)₄ → [C₃H₂N₂]Hf(NMe₂)₃* + HNMe₂, where the inhibitor's group is in square brackets.", "r²SCAN+rVV10": 0.6, "rev-vdW-DF2": 0.88, "optB88-vdW": 0.53}, {"member": "HfCl₄ [hafnium tetrachloride]", "note": "[C₃H₂N₂]H* + HfCl₄ → [C₃H₂N₂]HfCl₃* + HCl, where the inhibitor's group is in square brackets.", "r²SCAN+rVV10": 0.84, "rev-vdW-DF2": 1.2, "optB88-vdW": 1.17}, {"member": "MoCl₅ [molybdenum pentachloride]", "note": "[C₃H₂N₂]H* + MoCl₅ → [C₃H₂N₂]MoCl₄* + HCl, where the inhibitor's group is in square brackets. Its top is a constrained structure, and no saddle.", "r²SCAN+rVV10": -1.38, "rev-vdW-DF2": -0.48, "optB88-vdW": -0.64}], "agreement": {"margin": 0.1, "all methods": {"on_each_member's_sign": {"agree": 3, "disagree": 0}, "on_each_pair's_order": {"agree": 3, "disagree": 0}}, "rev-vdW-DF2 against r²SCAN+rVV10": {"on_each_member's_sign": {"agree": 3, "disagree": 0}, "on_each_pair's_order": {"agree": 3, "disagree": 0}, "mean_difference": 0.513, "mean_absolute_difference_as_percent_of_the_mean_size": 54.6, "mean_absolute_difference_in_changes_between_members_as_percent_of_their_mean_size": 27.9}, "optB88-vdW against r²SCAN+rVV10": {"on_each_member's_sign": {"agree": 3, "disagree": 0}, "on_each_pair's_order": {"agree": 3, "disagree": 0}, "mean_difference": 0.333, "mean_absolute_difference_as_percent_of_the_mean_size": 40.4, "mean_absolute_difference_in_changes_between_members_as_percent_of_their_mean_size": 36.5}}}, {"quantity": "the whole precursor's adsorption energy on the layer with one molecule missing, in eV", "methods_and_checks": ["Plane-wave PAW DFT on slabs in the DFT code. Learned potentials proposed the structures, r²SCAN+rVV10 converged them, and any other method is a single point on those. Energies have no zero-point terms. Each member has the fastest of its searched reactions, by transition-state theory at 250 °C and 10 Pa, so the sort can change along the series. A product can fall back until its by-product leaves, or until a further step uses it up, which is assumed to take a second. An H atom that splits off an arriving molecule on a metal is assumed not to return. The layer is one packing in a small periodic cell, on an ideal slab, and a missing molecule repeats in every cell. A real layer has a range of gaps, and boundaries and dirt, and can spread aside to make room. A co-reactant can also change it, as by hydrolysing a silane's remaining ligands. So these numbers don't say whether a real film grows. No barrier in a layer has been checked against a measurement. Forty cases on layers were searched again, from another seed and with twice the effort. In r²SCAN+rVV10, 76 bound states moved by 0.06 eV on average (5% of the binding), and three were lower by 0.2 to 0.9 eV. 126 reactions' tops moved by 0.15 eV (13% of their mean distance from the gas's level): 12 were lower by 0.2 to 1.3 eV, and 14 higher by 0.2 to 1.0. So the fastest rate at 250 °C moved over a hundredfold on 17 of 75 faces. Both searches share their potentials and their rules for sites, and can miss the same path. These are calculated steps on ideal slabs, and no forecast of whether or where a film grows, even where the methods agree. A rule that we built on such steps called 22 of 50 published cases of selective deposition rightly (44%), where always saying “no selectivity” gets 25."], "members": [{"member": "Hf(NMe₂)₄ [tetrakis(dimethylamido)hafnium]", "r²SCAN+rVV10": -1.2, "rev-vdW-DF2": -1.02, "optB88-vdW": -1.28}, {"member": "HfCl₄ [hafnium tetrachloride]", "r²SCAN+rVV10": -1.46, "rev-vdW-DF2": -1.11, "optB88-vdW": -1.27}, {"member": "MoCl₅ [molybdenum pentachloride]", "note": "It's held by a transfer of charge, with no bond, and so this depends on its coverage.", "r²SCAN+rVV10": -4.12, "rev-vdW-DF2": -3.34, "optB88-vdW": -3.61}], "agreement": {"margin": 0.1, "all methods": {"on_each_member's_sign": {"agree": 3, "disagree": 0}, "on_each_pair's_order": {"agree": 2, "disagree": 0, "too_close_to_tell": 1}}, "rev-vdW-DF2 against r²SCAN+rVV10": {"on_each_member's_sign": {"agree": 3, "disagree": 0}, "on_each_pair's_order": {"agree": 2, "disagree": 0, "too_close_to_tell": 1}, "mean_difference": 0.437, "mean_absolute_difference_as_percent_of_the_mean_size": 19.3, "mean_absolute_difference_in_changes_between_members_as_percent_of_their_mean_size": 20.5}, "optB88-vdW against r²SCAN+rVV10": {"on_each_member's_sign": {"agree": 3, "disagree": 0}, "on_each_pair's_order": {"agree": 2, "disagree": 0, "too_close_to_tell": 1}, "mean_difference": 0.207, "mean_absolute_difference_as_percent_of_the_mean_size": 11.5, "mean_absolute_difference_in_changes_between_members_as_percent_of_their_mean_size": 20.2}}}, {"quantity": "the energy of the fastest reaction's top on the layer with one molecule missing, from the reactants, in eV", "methods_and_checks": ["Plane-wave PAW DFT on slabs in the DFT code. Learned potentials proposed the structures, r²SCAN+rVV10 converged them, and any other method is a single point on those. Energies have no zero-point terms. Each member has the fastest of its searched reactions, by transition-state theory at 250 °C and 10 Pa, so the sort can change along the series. A product can fall back until its by-product leaves, or until a further step uses it up, which is assumed to take a second. An H atom that splits off an arriving molecule on a metal is assumed not to return. The layer is one packing in a small periodic cell, on an ideal slab, and a missing molecule repeats in every cell. A real layer has a range of gaps, and boundaries and dirt, and can spread aside to make room. A co-reactant can also change it, as by hydrolysing a silane's remaining ligands. So these numbers don't say whether a real film grows. No barrier in a layer has been checked against a measurement. Forty cases on layers were searched again, from another seed and with twice the effort. In r²SCAN+rVV10, 76 bound states moved by 0.06 eV on average (5% of the binding), and three were lower by 0.2 to 0.9 eV. 126 reactions' tops moved by 0.15 eV (13% of their mean distance from the gas's level): 12 were lower by 0.2 to 1.3 eV, and 14 higher by 0.2 to 1.0. So the fastest rate at 250 °C moved over a hundredfold on 17 of 75 faces. Both searches share their potentials and their rules for sites, and can miss the same path. These are calculated steps on ideal slabs, and no forecast of whether or where a film grows, even where the methods agree. A rule that we built on such steps called 22 of 50 published cases of selective deposition rightly (44%), where always saying “no selectivity” gets 25."], "members": [{"member": "Hf(NMe₂)₄ [tetrakis(dimethylamido)hafnium]", "note": "[C₃H₂N₂]H* + Hf(NMe₂)₄ → [C₃H₂N₂]Hf(NMe₂)₃* + HNMe₂, where the inhibitor's group is in square brackets.", "r²SCAN+rVV10": 0.1, "rev-vdW-DF2": 0.41, "optB88-vdW": 0.11}, {"member": "HfCl₄ [hafnium tetrachloride]", "note": "HfCl₄ → HfCl₃* + Cl*. Somewhere on its path inhibitors have moved across the face, with no barrier calculated for that.", "r²SCAN+rVV10": -1.3, "rev-vdW-DF2": -0.92, "optB88-vdW": -0.99}, {"member": "MoCl₅ [molybdenum pentachloride]", "note": "MoCl₅ → MoCl₄* + Cl*. It's taken to have no barrier, which DFT didn't test. Somewhere on its path inhibitors have moved across the face, with no barrier calculated for that."}], "agreement": {"margin": 0.1, "all methods": {"on_each_member's_sign": {"agree": 1, "disagree": 0, "too_close_to_tell": 1}, "on_each_pair's_order": {"agree": 1, "disagree": 0}}, "rev-vdW-DF2 against r²SCAN+rVV10": {"on_each_member's_sign": {"agree": 1, "disagree": 0, "too_close_to_tell": 1}, "on_each_pair's_order": {"agree": 1, "disagree": 0}, "mean_difference": 0.345, "mean_absolute_difference_as_percent_of_the_mean_size": 49.3, "mean_absolute_difference_in_changes_between_members_as_percent_of_their_mean_size": 5.0}, "optB88-vdW against r²SCAN+rVV10": {"on_each_member's_sign": {"agree": 1, "disagree": 0, "too_close_to_tell": 1}, "on_each_pair's_order": {"agree": 1, "disagree": 0}, "mean_difference": 0.16, "mean_absolute_difference_as_percent_of_the_mean_size": 22.9, "mean_absolute_difference_in_changes_between_members_as_percent_of_their_mean_size": 21.4}}}]}